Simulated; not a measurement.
{"formula": "AgBS2", "space_group": "R3c", "property": "effective masses", "method": {"name": "r²SCAN without spin–orbit coupling or phonons, as the bare bands' conductivity masses, averaged over each edge's carriers at 300 K", "program": "The DFT code and BoltzTraP2 26.3.1", "known_error": "In our tests against HSE06 with spin–orbit coupling, r²SCAN's mean masses were 8% off for the electrons of 12 semiconductors and 13% off for the holes of nine, which were mostly too light."}, "notes": ["A carrier's mass is the harmonic mean over directions.", "The distance to the next band is the least at one k-point, among the states within 0.1 eV of the edge.", "Coordinates of k are in the reciprocal axes of the conventional cell.", "The remaining notes are on the crystal's structure and ground state.", "r²SCAN puts Cu's and Ag's filled d levels too high, so such a compound's gap is typically 0.6 to 1.1 eV too narrow, and can close."], "caution": "Some of these results are doubtful; see the notes after them.", "structure": {"cell": {"a": 15.517, "c": 7.33}, "sites": [["Ag", "18b", 0.013, 0.4681, 0], ["B", "18b", 0.0213, 0.1209, 0.6266], ["S", "18b", 0.0434, 0.2463, 0.6418], ["S", "18b", 0.1311, 0.0232, 0.1218]], "relaxed_in": "r²SCAN", "starting_structure": "a guess, made by putting other elements into another crystal's structure, and relaxing or resizing it with learned potentials"}, "values": {"electron_mass_mₑ": 1.8, "electron_masses_by_direction_mₑ": {"in the ab plane": 2.1, "along c": 1.5}, "electron_density_of_states_mass_mₑ": 4.4, "effective_density_of_conduction_states_at_300_K_per_cm3": 2.3e+20, "conduction_bottom_at": "near k = (0, 0.32, 0.26)", "distance_to_the_next_conduction_band_eV": 0.0, "hole_mass_mₑ": 2.7, "hole_masses_by_direction_mₑ": {"in the ab plane": 2.4, "along c": 3.3}, "hole_density_of_states_mass_mₑ": 4.1, "effective_density_of_valence_states_at_300_K_per_cm3": 2.1e+20, "valence_top_at": "Γ", "distance_to_the_next_valence_band_eV": 0.23}, "ground_state": {"method": "r²SCAN", "program": "dft", "energy_above_hull_meV_per_atom": 0, "magnetic_order": "none"}, "notes_on_the_results": {"notes": ["With spin–orbit coupling the valence top is at a point near k = (0.01, 0.22, 0.01), so the holes' masses may differ from these.", "The remaining notes are on the crystal's structure and ground state.", "Only estimates put some other structures of this formula higher, so one may still be lower. They rest partly on stored DFT results in the DFT code's r²SCAN+rVV10, shifted by a fit to the scale of the DFT code's r²SCAN, and partly on a structure that a learned potential relaxed, and DFT didn't."]}, "run_times": {"this_property": ["r²SCAN single point with band energies, 5 runs (24 atoms, 28 k-points): from 20 s (bands at 23 k-points) to 2.0 min (bands at 320 k-points) on 16 vCPUs, summing to 5.7 min.", "r²SCAN single point with band energies (24 atoms, 28 k-points, bands at 2 k-points): 22 s on 4 vCPUs (AMD EPYC).", "BoltzTraP2, band interpolation and Boltzmann transport (24 atoms, 7 bands, 331 irreducible k-points): 4 s on 4 vCPUs (Intel Xeon).", "Together these used 93 vCPU-minutes."]}}